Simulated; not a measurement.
{"material": "Fm-3m TbTe(100) on Pbcn ZnTa₂O₆(010)", "family": "metals on semiconductors and insulators", "design": {"substrate": "ZnTa2O6", "film": "TbTe", "fit": 1}, "method": "Our DFT code. r²SCAN+rVV10 with PAW at 480 eV and a dipole correction, on two stoichiometric slabs that meet at one interface, in vacuum. A metal's slab is about 12 Å thick, and another's about 18 to 22 Å, or less in the densest crystals. The learned potential PET-MAD, with D3, thins the strained film, relaxes each slab's far face, and searches the placings of a few stored endings. It moves a magnetic metal, and some other magnets, only as a whole, and those thin as a usual metal does. For up to three pairs of endings, DFT then relaxes up to 6 Å on each side of the interface, with the rest of the film rigid, and the same atoms of each slab alone. The values are those of the pair with the highest work of separation less the cost of its two cuts, which is the potential's less what the bare slabs gain in DFT. Band edges are the unstrained bulk crystals' in HSE06, plus spin–orbit shifts from r²SCAN in VASP where an element is as heavy as Cu (in a magnet, only with Se, Br, Te or I). They are lined up by the atoms' potentials in each slab's middle, and followed to the interface along any field there. Where a metal's carriers enter r²SCAN's own bands, they are read just behind the relaxed atoms. The crystals were relaxed once beforehand in VASP's r²SCAN+rVV10, and PET-MAD ranked their faces.", "check_against_measurements": {"summary": "The barriers were compared with published measurements on 249 pairs, whatever face was measured and with a pair's two barriers related by its measured gap, and were 0.45 eV off for electrons and 0.53 for holes (root mean square), with the largest misses on wide gaps. Their differences between two substrates under one metal beat predicting none, though for electrons only narrowly without the gaps of over 5 eV, but those between two metals on one substrate didn't: they were 0.44 eV off against 0.38, though 70% of those measured at 0.2 eV or more had the right sign. The works were compared with those of 62 pairs, mostly from liquid drops on ceramics or glass and then raised by 28% (the median by which the solid metals' calculated surface energies exceed their liquids' measured surface tensions), and were 0.76 J/m² too high on average, most of all on nitrides, SiC and diamond, and their differences were worse than predicting none (1.04 against 0.54 J/m²). The dipole is unchecked. Where two metals' barriers were calculated to differ by 0.65 eV or more, the measured difference was typically a third of that, so a ranking of metals is the calculation's, and may not hold in real contacts. The 25 electron barriers that were calculated at 0.6 eV or less, with 1.5 eV or more for holes, were 0.5 eV too low on average. About a fifth of the library was added after this comparison: most of its magnets, ordered alloys and semimetals, every crystal of over 24 atoms, and those with Pr, Nd or a noble gas. Eleven electron barriers with those metals, seven of them Cr's, were then 0.77 eV off, or 0.43 without Cr on BN, which was 2.2 eV too low. Three more were stopped unfinished.", "properties": {"electron barrier": {"bar": "missed, with an error in a change of substrate of 0.63 eV, against a bar of 0.40 and 1.31 for predicting no change", "least_change_taken_as_resolved": "0.65 eV"}, "hole barrier": {"bar": "missed, with an error in a change of substrate of 0.80 eV, against a bar of 0.40 and 1.71 for predicting no change", "least_change_taken_as_resolved": "0.8 eV"}}, "failed": {"a barrier's change between two metals on one substrate": "an error of 0.44 eV, against a bar of 0.40 and 0.38 for predicting no change", "work of separation": "an error in a change of 1.04 J/m², against a bar of 0.45 and 0.54 for predicting no change"}}, "known_limit": "Against measurements of liquid metals on crystals with a gap, this method's works of separation did worse than predicting no change. They are those of ideal, clean faces, and can be many times the measured ones, above all on diamond, SiC and nitrides. Where our DFT code holds a lanthanide's 4f shell in the core, it uses pslibrary's PAW files with an added f projector. That projector was set by agreement with VASP, so a repeat in VASP isn't wholly independent.", "no_result": "The band edges of bulk ZnTa₂O₆ couldn't be calculated, so no DFT was run on the interface. The electrons did not reach self-consistency.", "run_times": ["r²SCAN+rVV10 potentials and edges of a bulk crystal in our DFT code (36 atoms): 16 s on 16 vCPUs (Intel Xeon).", "HSE06 band edges of a bulk crystal in our DFT code (36 atoms): 21 s on 60 vCPUs (AMD EPYC).", "a step, with no result: 999 s on 16 vCPUs (AMD EPYC).", "structure search with the learned potential PET-MAD and D3 (256 atoms): 781 s on 16 vCPUs (AMD EPYC)."]}